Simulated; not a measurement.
{"series": "Adsorption of CO2 on NHx-ended nitrides", "what_changes": "the nitride", "about": "These values are gathered from the members' own records, and the series may have further members that aren't given here. A pair of members is compared in the methods that have both. The methods disagree on it if two put it in opposite orders, each by more than any stated margin, and it's otherwise too close to tell if one is within that margin. Signs are counted likewise. A percentage is null where the mean size is within the margin. Agreement between methods doesn't show that they're right.", "quantities": [{"quantity": "adsorption energy, in eV", "methods_and_checks": ["Plane-wave PAW DFT, with one adsorbate in a periodic slab's cell. A learned potential proposed the poses, r²SCAN+rVV10 relaxed the best, and the other functionals took its lowest structure, which they relaxed again on metals and left as it was elsewhere, so another form may be lower in them. Each value is for the lowest structure found in which the adsorbate stays whole, counted from the clean slab and the free adsorbate, and is negative for binding. A member that reacted in every start, or in effect in its lowest structure, is missing. Reactions weren't searched for and no barrier was calculated, so a member with no remark on a lower product may be only metastable too. Members can also differ in their cell, as each one's coverage shows, and unlike surfaces in their slab's thickness and in how fully they're ended."], "members": [{"member": "AlN(0001), with NH₂ on three in four of the top Al atoms and NH₃ on the rest", "note": "1.0 per nm²; no bond to the surface; the search also met a lower product of a reaction, at -1.02 eV in r²SCAN+rVV10; its class is unchecked against measurements", "r²SCAN+rVV10": -0.25, "rev-vdW-DF2": -0.19, "RPBE-D3": -0.22, "HSE06-D3": -0.22, "ωB97M-V": -0.24}, {"member": "β-Si₃N₄(0001) with 6.0 NH₂ and 6.0 NH per nm²", "note": "0.7 per nm²; no bond to the surface; its class is unchecked against measurements", "r²SCAN+rVV10": -0.29, "rev-vdW-DF2": -0.21, "RPBE-D3": -0.25, "HSE06-D3": -0.26, "ωB97M-V": -0.28}, {"member": "TiN(111), with a full layer of NH in the places of the next N", "note": "1.1 per nm²; no bond to the surface; the search also met a lower product of a reaction, at -0.45 eV in r²SCAN+rVV10; its class is unchecked against measurements", "r²SCAN+rVV10": -0.19, "rev-vdW-DF2": -0.15, "vdW-DF2": -0.18}, {"member": "GaN(0001), with NH₂ on three in four of the top Ga atoms and NH₃ on the rest", "note": "1.0 per nm²; no bond to the surface; the search also met a lower product of a reaction, at -0.78 eV in r²SCAN+rVV10; its class is unchecked against measurements", "r²SCAN+rVV10": -0.24, "rev-vdW-DF2": -0.18, "RPBE-D3": -0.2, "HSE06-D3": -0.21, "ωB97M-V": -0.23}, {"member": "θ-TaN(0001), with a full layer of NH in the places of the next N", "note": "1.1 per nm²; no bond to the surface; its class is unchecked against measurements", "r²SCAN+rVV10": -0.2, "rev-vdW-DF2": -0.15, "vdW-DF2": -0.18}], "agreement": {"margin": 0.05, "all methods": {"on_each_member's_sign": {"agree": 5, "disagree": 0}, "on_each_pair's_order": {"agree": 2, "disagree": 0, "too_close_to_tell": 8}}, "rev-vdW-DF2 against r²SCAN+rVV10": {"on_each_member's_sign": {"agree": 5, "disagree": 0}, "on_each_pair's_order": {"agree": 2, "disagree": 0, "too_close_to_tell": 8}, "mean_difference": 0.058, "mean_absolute_difference_as_percent_of_the_mean_size": 24.8, "mean_absolute_difference_in_changes_between_members_as_percent_of_their_mean_size": null}, "RPBE-D3 against r²SCAN+rVV10": {"on_each_member's_sign": {"agree": 3, "disagree": 0}, "on_each_pair's_order": {"agree": 0, "disagree": 0, "too_close_to_tell": 3}, "mean_difference": 0.0367, "mean_absolute_difference_as_percent_of_the_mean_size": 14.1, "mean_absolute_difference_in_changes_between_members_as_percent_of_their_mean_size": null}, "HSE06-D3 against r²SCAN+rVV10": {"on_each_member's_sign": {"agree": 3, "disagree": 0}, "on_each_pair's_order": {"agree": 0, "disagree": 0, "too_close_to_tell": 3}, "mean_difference": 0.03, "mean_absolute_difference_as_percent_of_the_mean_size": 11.5, "mean_absolute_difference_in_changes_between_members_as_percent_of_their_mean_size": null}, "ωB97M-V against r²SCAN+rVV10": {"on_each_member's_sign": {"agree": 3, "disagree": 0}, "on_each_pair's_order": {"agree": 0, "disagree": 0, "too_close_to_tell": 3}, "mean_difference": 0.01, "mean_absolute_difference_as_percent_of_the_mean_size": 3.8, "mean_absolute_difference_in_changes_between_members_as_percent_of_their_mean_size": null}, "vdW-DF2 against r²SCAN+rVV10": {"on_each_member's_sign": {"agree": 2, "disagree": 0}, "on_each_pair's_order": {"agree": 0, "disagree": 0, "too_close_to_tell": 1}, "mean_difference": 0.015, "mean_absolute_difference_as_percent_of_the_mean_size": 7.7, "mean_absolute_difference_in_changes_between_members_as_percent_of_their_mean_size": null}}}]}